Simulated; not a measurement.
{"material": "Pm-3m RuAl(110) on P-3m1 Pr₂O₃(0001)", "family": "metals on semiconductors and insulators", "design": {"substrate": "Pr2O3", "film": "RuAl", "fit": 1}, "method": "One abrupt interface between two stoichiometric slabs in vacuum, at 0 K, with the film strained to the substrate. Indices are on the axes of each space group's standard setting. Each crystal was relaxed beforehand in r²SCAN+rVV10 in VASP. The learned potential PET-MAD ranked its faces and endings, and with D3 chose the arrangement, and but for magnetic metals and some other magnets set the film's thinning and inner displacements and each slab's far face, which DFT holds as they are. r²SCAN+rVV10 in our DFT code (PAW, 480 eV, dipole correction) relaxed up to 6 Å on each side of the interface, and the same atoms of each slab alone, for up to three pairs of endings. The values are those of the pair with the highest work of separation less the cost of its two cuts, which is the potential's less what the bare slabs gain in DFT. Band edges are those of the unstrained bulk crystals in HSE06, plus any spin–orbit shift from r²SCAN in VASP, lined up by the atoms' potentials in each slab's middle, and followed to the interface along any field there.", "check_against_measurements": {"summary": "The barriers were compared with published measurements on 249 pairs, whatever face was measured and with a pair's two barriers related by its measured gap, and were 0.45 eV off for electrons and 0.53 for holes (root mean square), with the largest misses on wide gaps. Their differences between two substrates under one metal beat predicting none, though for electrons only narrowly without the gaps of over 5 eV, but those between two metals on one substrate didn't: they were 0.44 eV off against 0.38, though 70% of those measured at 0.2 eV or more had the right sign. The works were compared with those of 62 pairs, mostly from liquid drops on ceramics or glass and then raised by 28% (the median by which the solid metals' calculated surface energies exceed their liquids' measured surface tensions), and were 0.76 J/m² too high on average, most of all on nitrides, SiC and diamond, and their differences were worse than predicting none (1.04 against 0.54 J/m²). The dipole is unchecked. Where two metals' barriers were calculated to differ by 0.65 eV or more, the measured difference was typically a third of that, so a ranking of metals is the calculation's, and may not hold in real contacts. The 25 electron barriers that were calculated at 0.6 eV or less, with 1.5 eV or more for holes, were 0.5 eV too low on average. About a fifth of the library was added after this comparison: most of its magnets, ordered alloys and semimetals, every crystal of over 24 atoms, and those with Pr, Nd or a noble gas. Eleven electron barriers with those metals, seven of them Cr's, were then 0.77 eV off, or 0.43 without Cr on BN, which was 2.2 eV too low. Three more were stopped unfinished.", "properties": {"electron barrier": {"bar": "missed, with an error in a change of substrate of 0.63 eV, against a bar of 0.40 and 1.31 for predicting no change", "least_change_taken_as_resolved": "0.65 eV"}, "hole barrier": {"bar": "missed, with an error in a change of substrate of 0.80 eV, against a bar of 0.40 and 1.71 for predicting no change", "least_change_taken_as_resolved": "0.8 eV"}}, "failed": {"a barrier's change between two metals on one substrate": "an error of 0.44 eV, against a bar of 0.40 and 0.38 for predicting no change", "work of separation": "an error in a change of 1.04 J/m², against a bar of 0.45 and 0.54 for predicting no change"}}, "known_limit": "Against measurements of liquid metals on crystals with a gap, this method's works of separation did worse than predicting no change. They are those of ideal, clean faces, and can be many times the measured ones, above all on diamond, SiC and nitrides.", "warnings": ["The 4f electrons of Pr are held in the core, as for a trivalent atom, by pslibrary's PAW files with an added f projector that was set by agreement with VASP.", "In real Pr₂O₃, 4f levels can lie inside this gap, which may then be narrower by over 1 eV, with a higher valence edge, and neither code has them.", "Nothing tests how far the two crystals would react in time, or whether this interface could be grown. Other faces, endings or oxygen contents can give very different values."], "substrate": {"formula": "Pr2O3", "space_group": "P-3m1", "lattice_lengths_A": [3.882, 3.882, 6.031], "face": "(0001)", "cells_in_the_ending": 1, "outer_planes_before_relaxing": "O, Pr at 0.6 Å, O at 2.1 Å", "on_the_relaxed_bare_face": "each element's outermost atom lies at a depth of 0.0 Å for O and 0.6 Å for Pr", "hse06_gap_eV": 5.2, "r2scan_rvv10_gap_without_spin_orbit_coupling_eV": 4.14, "spin_orbit_coupling_included": true, "bare_ionisation_energy_eV": 6.63, "bare_electron_affinity_eV": 1.43}, "film": {"formula": "RuAl", "space_group": "Pm-3m", "lattice_lengths_A": [2.979, 2.979, 2.979], "face": "(110)", "cells_in_the_ending": 1, "outer_planes_before_relaxing": "RuAl, RuAl at 2.1 Å", "on_the_relaxed_bare_face": "each element's outermost atom lies at a depth of 0.0 Å for Ru and 0.0 Å for Al", "note": "The lattice lengths are the unstrained crystal's, and the bare levels the strained film's.", "bare_work_function_eV": 4.81}, "fit": "8 cells of RuAl(110) on 8 of Pr₂O₃(0001), with [1-11] along [5-4-10], in 104.4 Å² and 216 atoms; the film is strained by +4.8% and −0.8% in the plane and −1.2% along its normal", "values": {"electron_barrier_eV": 1.73, "hole_barrier_eV": 3.46, "work_of_separation_J_per_m2": 1.46, "shortest_distance_across_A": 1.88, "interface_dipole_eV": 1.64}, "standard_errors": {}, "definitions": {"electron_barrier_eV": "The substrate's conduction edge less the Fermi level.", "hole_barrier_eV": "The Fermi level less the substrate's valence edge.", "work_of_separation_J_per_m2": "The energy to part the interface into two relaxed slabs, with the film still strained.", "shortest_distance_across_A": "The shortest distance between an atom of the substrate and one of the film.", "interface_dipole_eV": "How far joining raises the film's levels against the substrate's, from where a common vacuum level puts them."}, "search": ["the learned potential PET-MAD, with D3's dispersion, relaxed 32 placings, and has a work of separation of 1.56 J/m² for this one", "Pr₂O₃ ends, before relaxing and in one cell of its face, in O, Pr at 0.6 Å, O at 2.1 Å", "RuAl ends, before relaxing and in one cell of its face, in RuAl, RuAl at 2.1 Å", "the potential has no spin, and was given La in place of Pr"], "other_endings": [], "bonding": "shortest distance across 1.88 Å (Al–O, the film's atom first); contacts within 1.17 times their covalent radii and 0.7 Å of both atoms' shortest: Al–O 4.8 per nm² at 1.88–2.00 Å, Ru–O 6.7 per nm² at 2.16–2.42 Å, Ru–Pr 3.8 per nm² at 2.86–2.95 Å, Al–Pr 2.9 per nm² at 3.04–3.42 Å", "structure": {"cell_A": [[-1.941, 10.085, 0.0], [-9.704, -3.362, 0.0], [0.0, 0.0, 43.2]], "symbols": "O Pr O Pr O O Pr O Pr O O Pr O Pr O O Pr O Pr O O Pr O Pr O O Pr O Pr O O Pr O Pr O O Pr O Pr O O Pr O Pr O O Pr O Pr O O Pr O Pr O O Pr O Pr O O Pr O Pr O O Pr O Pr O O Pr O Pr O O Pr O Pr O O Pr O Pr O O Pr O Pr O O Pr O Pr O O Pr O Pr O O Pr O Pr O O Pr O Pr O O Pr O Pr O O Pr O Pr O Ru Al Ru Al Ru Al Ru Al Ru Al Ru Al Ru Al Ru Al Ru Al Ru Al Ru Al Ru Al Ru Al Ru Al Ru Al Ru Al Ru Al Ru Al Ru Al Ru Al Ru Al Ru Al Ru Al Ru Al Ru Al Ru Al Ru Al Ru Al Ru Al Ru Al Ru Al Ru Al Ru Al Ru Al Ru Al Ru Al Ru Al Ru Al Ru Al Ru Al Ru Al Ru Al Ru Al Ru Al Ru Al Ru Al Ru Al Ru Al", "substrate_atoms": 120, "positions_from_the_learned_potential_A": [[-7.76, 2.24, 7.08], [-5.82, 1.12, 7.74], [-7.76, 0.01, 9.29], [-7.77, 2.24, 10.81], [-5.82, 1.12, 11.49], [-7.76, 2.24, 13.28], [-5.82, 1.12, 13.93], [-7.76, -0.0, 15.42], [-7.76, 2.24, 16.9], [-5.82, 1.12, 17.55], [-7.72, 2.24, 19.32], [-5.79, 1.12, 20.02], [-7.69, 0.08, 21.64], [-7.81, 2.29, 23.0], [-6.08, 1.37, 24.42], [-9.71, 5.6, 7.08], [-7.77, 4.48, 7.74], [-9.7, 3.37, 9.29], [-9.71, 5.6, 10.81], [-7.76, 4.48, 11.49], [-9.7, 5.6, 13.28], [-7.76, 4.48, 13.93], [-9.7, 3.36, 15.42], [-9.7, 5.6, 16.9], [-7.76, 4.48, 17.55], [-9.69, 5.58, 19.47], [-7.75, 4.43, 20.0], [-9.47, 3.06, 21.53], [-9.64, 5.6, 23.03], [-7.67, 4.52, 23.54], [-3.88, 2.24, 7.08], [-1.94, 1.12, 7.74], [-3.88, 0.01, 9.29], [-3.88, 2.24, 10.81], [-1.94, 1.12, 11.49], [-3.88, 2.24, 13.28], [-1.94, 1.12, 13.93], [-3.88, -0.0, 15.42], [-3.88, 2.24, 16.9], [-1.94, 1.12, 17.55], [-3.86, 2.25, 19.36], [-1.93, 1.11, 20.0], [-4.03, 0.13, 21.76], [-3.89, 2.23, 23.15], [-1.84, 1.21, 23.81], [-5.82, 5.6, 7.08], [-3.88, 4.48, 7.74], [-5.82, 3.37, 9.29], [-5.82, 5.6, 10.81], [-3.88, 4.48, 11.49], [-5.82, 5.6, 13.28], [-3.88, 4.48, 13.93], [-5.82, 3.36, 15.42], [-5.82, 5.6, 16.9], [-3.88, 4.48, 17.55], [-5.87, 5.59, 19.35], [-3.91, 4.49, 20.03], [-5.74, 3.24, 21.62], [-5.8, 5.76, 23.12], [-3.91, 4.47, 24.11], [-5.82, -1.12, 7.08], [-5.82, 7.84, 7.74], [-7.76, 6.73, 9.29], [-5.82, -1.12, 10.81], [-5.82, 7.84, 11.49], [-5.82, -1.12, 13.28], [-5.82, 7.84, 13.93], [-7.76, 6.72, 15.42], [-5.82, -1.12, 16.9], [-5.82, 7.84, 17.55], [-5.82, -1.12, 19.36], [-5.85, 7.81, 20.04], [-7.67, 6.9, 21.72], [-5.88, -1.07, 23.17], [-5.77, 8.08, 24.12], [-9.71, -1.12, 7.08], [-7.77, -2.25, 7.74], [-9.7, -3.36, 9.29], [-9.71, -1.12, 10.81], [-7.76, -2.24, 11.49], [-9.7, -1.12, 13.28], [-7.76, -2.24, 13.93], [0.0, 0.0, 15.42], [-9.7, -1.12, 16.9], [-7.76, -2.24, 17.55], [-9.7, -1.1, 19.37], [-7.76, -2.23, 20.0], [-0.07, 0.24, 21.46], [-9.69, -1.12, 22.86], [-7.86, -2.28, 23.58], [-1.94, 5.6, 7.08], [-9.71, 1.12, 7.74], [-1.94, 3.37, 9.29], [-1.94, 5.6, 10.81], [-9.7, 1.12, 11.49], [-1.94, 5.6, 13.28], [-9.7, 1.12, 13.93], [-1.94, 3.36, 15.42], [-1.94, 5.6, 16.9], [-9.7, 1.12, 17.55], [-1.96, 5.63, 19.4], [-9.69, 1.16, 19.96], [-1.97, 3.48, 21.71], [-1.87, 5.54, 23.1], [-9.54, 0.92, 24.17], [-3.88, 8.96, 7.08], [-1.94, 7.84, 7.74], [-3.88, 6.73, 9.29], [-3.88, 8.96, 10.81], [-1.94, 7.84, 11.49], [-3.88, 8.96, 13.28], [-1.94, 7.84, 13.93], [-3.88, 6.72, 15.42], [-3.88, 8.96, 16.9], [-1.94, 7.84, 17.55], [-3.91, 8.96, 19.41], [-1.98, 7.86, 20.1], [-4.15, 6.57, 21.57], [-3.72, 8.97, 23.23], [-1.87, 7.76, 22.6], [-8.0, 1.04, 36.12], [-0.97, 4.82, 36.1], [-9.58, 2.51, 34.06], [-9.1, -0.01, 34.09], [-8.01, 1.04, 32.02], [-0.97, 4.82, 32.0], [-9.58, 2.5, 29.93], [-9.12, -0.02, 29.91], [-8.03, 1.04, 27.85], [-0.98, 4.81, 27.84], [-9.71, 2.53, 25.73], [-9.06, 0.02, 25.8], [-6.79, 8.18, 36.12], [-7.52, -1.48, 36.1], [-6.43, -0.43, 34.06], [-7.88, 7.13, 34.09], [-6.79, 8.18, 32.02], [-7.52, -1.49, 32.0], [-6.44, -0.44, 29.94], [-7.87, 7.14, 29.96], [-6.78, 8.18, 27.9], [-7.54, -1.49, 27.84], [-6.33, -0.41, 25.88], [-7.88, 7.11, 25.98], [-0.48, 2.3, 36.12], [-3.15, 2.72, 36.1], [-2.06, 3.77, 34.06], [-1.58, 1.25, 34.09], [-0.49, 2.3, 32.02], [-3.15, 2.72, 32.0], [-2.05, 3.76, 29.92], [-1.57, 1.25, 29.9], [-0.49, 2.3, 27.75], [-3.16, 2.7, 27.84], [-2.18, 3.8, 25.79], [-1.6, 1.22, 25.67], [-8.97, 6.08, 36.12], [-1.94, 9.86, 36.1], [-8.61, -2.54, 34.06], [-10.07, 5.03, 34.09], [-8.98, 6.08, 32.02], [-1.94, 9.86, 32.0], [-8.62, -2.52, 29.94], [-10.05, 5.04, 29.99], [-8.97, 6.08, 27.94], [-11.6, 6.56, 27.86], [-8.45, -2.5, 25.61], [-10.1, 5.03, 26.0], [-5.82, 3.14, 36.12], [-8.49, 3.56, 36.1], [-7.4, 4.61, 34.06], [-6.91, 2.09, 34.09], [-5.82, 3.14, 32.02], [-8.49, 3.56, 32.0], [-7.39, 4.61, 29.94], [-6.92, 2.09, 29.94], [-5.84, 3.17, 27.87], [-8.5, 3.56, 27.83], [-7.49, 4.63, 25.64], [-6.92, 2.17, 25.94], [-2.67, 0.2, 36.12], [-5.34, 0.62, 36.1], [-4.24, 1.67, 34.06], [-3.76, -0.85, 34.09], [-2.67, 0.2, 32.02], [-5.34, 0.62, 32.0], [-4.23, 1.67, 29.94], [-3.74, -0.84, 29.93], [-2.64, 0.2, 27.8], [-5.34, 0.61, 27.95], [-4.33, 1.53, 25.86], [-3.78, -0.95, 25.81], [-1.45, 7.34, 36.12], [-4.12, 7.76, 36.1], [-3.03, 8.81, 34.06], [-2.55, 6.29, 34.09], [-1.46, 7.34, 32.02], [-4.12, 7.76, 32.0], [-3.03, 8.82, 29.94], [-2.57, 6.27, 29.96], [-1.43, 7.35, 27.98], [-4.13, 7.76, 27.92], [-2.97, 8.81, 25.88], [-2.53, 6.36, 26.04], [-3.64, 5.24, 36.12], [-6.31, 5.66, 36.1], [-5.21, 6.71, 34.06], [-4.73, 4.19, 34.09], [-3.64, 5.24, 32.02], [-6.31, 5.66, 32.0], [-5.22, 6.71, 29.95], [-4.73, 4.18, 29.95], [-3.68, 5.23, 27.9], [-6.31, 5.65, 27.83], [-5.11, 6.73, 25.82], [-4.74, 4.2, 25.83]], "relaxed_positions_A": [[-7.76, 2.24, 7.08], [-5.82, 1.12, 7.74], [-7.76, 0.01, 9.29], [-7.77, 2.24, 10.81], [-5.82, 1.12, 11.49], [-7.76, 2.24, 13.28], [-5.82, 1.12, 13.93], [-7.76, 0.0, 15.42], [-7.76, 2.24, 16.9], [-5.82, 1.12, 17.55], [-7.72, 2.24, 19.28], [-5.79, 1.12, 19.98], [-7.69, 0.09, 21.54], [-7.82, 2.29, 22.92], [-6.07, 1.34, 24.31], [-9.71, 5.6, 7.08], [-7.77, 4.48, 7.74], [-9.7, 3.37, 9.29], [-9.71, 5.6, 10.81], [-7.76, 4.48, 11.49], [-9.7, 5.6, 13.28], [-7.76, 4.48, 13.93], [-9.7, 3.36, 15.42], [-9.7, 5.6, 16.9], [-7.76, 4.48, 17.55], [-9.69, 5.58, 19.44], [-7.74, 4.43, 19.98], [-9.5, 3.06, 21.46], [-9.69, 5.57, 22.96], [-7.68, 4.54, 23.36], [-3.88, 2.24, 7.08], [-1.94, 1.12, 7.74], [-3.88, 0.01, 9.29], [-3.88, 2.24, 10.81], [-1.94, 1.12, 11.49], [-3.88, 2.24, 13.28], [-1.94, 1.12, 13.93], [-3.88, 0.0, 15.42], [-3.88, 2.24, 16.9], [-1.94, 1.12, 17.55], [-3.87, 2.25, 19.32], [-1.92, 1.12, 19.96], [-4.04, 0.08, 21.65], [-3.93, 2.22, 23.09], [-1.86, 1.23, 23.59], [-5.82, 5.6, 7.08], [-3.88, 4.48, 7.74], [-5.82, 3.37, 9.29], [-5.82, 5.6, 10.81], [-3.88, 4.48, 11.49], [-5.82, 5.6, 13.28], [-3.88, 4.48, 13.93], [-5.82, 3.36, 15.42], [-5.82, 5.6, 16.9], [-3.88, 4.48, 17.55], [-5.86, 5.57, 19.3], [-3.89, 4.49, 19.99], [-5.76, 3.22, 21.55], [-5.79, 5.75, 23.02], [-3.86, 4.44, 24.01], [-5.82, -1.12, 7.08], [-5.82, 7.84, 7.74], [-7.76, 6.73, 9.29], [-5.82, -1.12, 10.81], [-5.82, 7.84, 11.49], [-5.82, -1.12, 13.28], [-5.82, 7.84, 13.93], [-7.76, 6.72, 15.42], [-5.82, -1.12, 16.9], [-5.82, 7.84, 17.55], [-5.83, -1.12, 19.31], [-5.85, 7.8, 19.99], [-7.64, 6.91, 21.58], [-5.88, -1.08, 23.03], [-5.77, 8.02, 23.97], [-9.71, -1.12, 7.08], [-7.77, -2.25, 7.74], [-9.7, -3.36, 9.29], [-9.71, -1.12, 10.81], [-7.76, -2.24, 11.49], [-9.7, -1.12, 13.28], [-7.76, -2.24, 13.93], [0.0, 0.0, 15.42], [-9.7, -1.12, 16.9], [-7.76, -2.24, 17.55], [-9.69, -1.09, 19.32], [-7.76, -2.24, 19.97], [-0.07, 0.24, 21.36], [-9.67, -1.11, 22.76], [-7.84, -2.28, 23.41], [-1.94, 5.6, 7.08], [-9.71, 1.12, 7.74], [-1.94, 3.37, 9.29], [-1.94, 5.6, 10.81], [-9.7, 1.12, 11.49], [-1.94, 5.6, 13.28], [-9.7, 1.12, 13.93], [-1.94, 3.36, 15.42], [-1.94, 5.6, 16.9], [-9.7, 1.12, 17.55], [-1.96, 5.63, 19.34], [-9.7, 1.17, 19.92], [-1.92, 3.51, 21.56], [-1.88, 5.54, 23.01], [-9.54, 0.92, 24.07], [-3.88, 8.96, 7.08], [-1.94, 7.84, 7.74], [-3.88, 6.73, 9.29], [-3.88, 8.96, 10.81], [-1.94, 7.84, 11.49], [-3.88, 8.96, 13.28], [-1.94, 7.84, 13.93], [-3.88, 6.72, 15.42], [-3.88, 8.96, 16.9], [-1.94, 7.84, 17.55], [-3.91, 8.97, 19.37], [-1.98, 7.85, 20.07], [-4.14, 6.55, 21.46], [-3.77, 9.0, 23.02], [-1.92, 7.78, 22.47], [-7.98, 1.03, 36.03], [-0.95, 4.81, 36.01], [-9.56, 2.49, 33.97], [-9.08, -0.03, 34.0], [-7.99, 1.02, 31.93], [-0.95, 4.81, 31.92], [-9.55, 2.48, 29.83], [-9.12, -0.05, 29.8], [-8.02, 1.02, 27.74], [-0.98, 4.78, 27.73], [-9.7, 2.52, 25.62], [-9.03, -0.01, 25.68], [-6.77, 8.17, 36.03], [-7.5, -1.5, 36.01], [-6.41, -0.45, 33.97], [-7.86, 7.12, 34.0], [-6.77, 8.17, 31.93], [-7.5, -1.5, 31.92], [-6.44, -0.45, 29.86], [-7.87, 7.13, 29.87], [-6.76, 8.18, 27.79], [-7.53, -1.52, 27.74], [-6.25, -0.39, 25.81], [-7.86, 7.12, 25.88], [-0.46, 2.29, 36.03], [-3.13, 2.71, 36.01], [-2.04, 3.76, 33.97], [-1.56, 1.23, 34.0], [-0.46, 2.28, 31.93], [-3.13, 2.7, 31.92], [-2.04, 3.75, 29.84], [-1.55, 1.24, 29.78], [-0.5, 2.29, 27.62], [-3.14, 2.71, 27.75], [-2.19, 3.8, 25.64], [-1.6, 1.2, 25.45], [-8.95, 6.07, 36.03], [-1.92, 9.85, 36.01], [-8.59, -2.55, 33.97], [-10.05, 5.02, 34.0], [-8.96, 6.07, 31.93], [-1.92, 9.85, 31.92], [-8.6, -2.53, 29.85], [-10.02, 5.03, 29.9], [-8.93, 6.06, 27.84], [-11.55, 6.54, 27.78], [-8.45, -2.54, 25.47], [-10.1, 5.01, 25.91], [-5.8, 3.13, 36.03], [-8.47, 3.55, 36.01], [-7.38, 4.6, 33.97], [-6.89, 2.07, 34.0], [-5.8, 3.12, 31.93], [-8.47, 3.54, 31.92], [-7.36, 4.59, 29.84], [-6.9, 2.07, 29.84], [-5.82, 3.14, 27.78], [-8.48, 3.55, 27.72], [-7.46, 4.63, 25.52], [-6.93, 2.18, 25.83], [-2.65, 0.18, 36.03], [-5.32, 0.61, 36.01], [-4.22, 1.65, 33.97], [-3.74, -0.87, 34.0], [-2.65, 0.18, 31.93], [-5.32, 0.6, 31.92], [-4.21, 1.67, 29.86], [-3.72, -0.84, 29.83], [-2.63, 0.2, 27.66], [-5.33, 0.6, 27.91], [-4.32, 1.48, 25.82], [-3.71, -1.0, 25.66], [-1.43, 7.33, 36.03], [-4.1, 7.75, 36.01], [-3.01, 8.8, 33.97], [-2.53, 6.28, 34.0], [-1.44, 7.33, 31.93], [-4.1, 7.75, 31.92], [-3.0, 8.82, 29.85], [-2.57, 6.26, 29.88], [-1.4, 7.32, 27.91], [-4.09, 7.74, 27.84], [-2.98, 8.82, 25.8], [-2.5, 6.37, 25.96], [-3.62, 5.23, 36.03], [-6.29, 5.65, 36.01], [-5.19, 6.7, 33.97], [-4.71, 4.18, 34.0], [-3.62, 5.23, 31.93], [-6.29, 5.65, 31.92], [-5.23, 6.7, 29.85], [-4.71, 4.18, 29.86], [-3.66, 5.21, 27.78], [-6.28, 5.64, 27.71], [-5.08, 6.72, 25.7], [-4.76, 4.17, 25.71]], "largest_force_eV_per_A": 0.038}, "run_times": ["structure search with the learned potential PET-MAD and D3 (216 atoms): 318 s on 16 vCPUs (AMD EPYC).", "r²SCAN+rVV10 potentials and edges of a bulk crystal in our DFT code (5 atoms): 10 s on 16 vCPUs (Intel Xeon).", "HSE06 band edges of a bulk crystal in our DFT code (5 atoms): 28 s on 16 vCPUs (Intel Xeon).", "r²SCAN+rVV10 relaxation of a slab in our DFT code, 3 runs (96 to 216 atoms): 111 to 1,080 s each on 16 vCPUs (Intel Xeon).", "r²SCAN+rVV10 single point of a slab in our DFT code (216 atoms): 440 s on 60 vCPUs (Intel Xeon).", "r²SCAN+rVV10 single point of a slab in our DFT code, 2 runs (96 to 120 atoms): 114 to 185 s each on 16 vCPUs (Intel Xeon)."]}